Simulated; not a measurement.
{"formula": "FrGaSeS", "space_group": "P-1", "property": "Bader charges", "method": {"name": "r²SCAN+rVV10, with Bader's analysis of the density", "program": "our DFT code", "known_error": "In our tests on over 100 crystals, our DFT code's and VASP's mean charges of an element differed by 0.01 e in the median, and by about 0.3 e at most, in perchlorates, where our DFT code's match a calculation with all the electrons."}, "notes": ["A Bader charge is not an oxidation state: in a salt it's usually smaller, and in an alloy it also counts how the atoms share the space.", "Our own script averages the atoms' charges, and gives any maximum of the density on a bond between two like atoms of a non-metal or metalloid to those atoms.", "The values leave out spin–orbit coupling.", "The remaining notes are on the crystal's structure and ground state.", "Nearly all the compounds of Fr from which the hull is built are copies of like elements' compounds, so a missing competing phase is likelier than usual.", "The gap in r²SCAN+rVV10 is typically 20 to 30% too narrow, by our tests."], "structure": {"cell": {"a": 6.047, "b": 7.338, "c": 7.382, "alpha": 118.55, "beta": 105.81, "gamma": 98.01}, "sites": [["Fr", "2i", 0.2294, 0.1638, 0.371], ["Ga", "2i", 0.2447, 0.5011, 0.9971], ["Se", "2i", 0.4329, 0.2216, 0.9502], ["S", "2i", 0.1176, 0.6095, 0.2873]], "relaxed_in": "r²SCAN+rVV10", "starting_structure": "a guess, made by putting other elements into another crystal's structure, with its cell estimated from like compounds, by learned potentials and a fit to DFT's volumes"}, "values": {"mean_charges_e": {"Fr": 0.84, "Ga": 1.17, "Se": -0.94, "S": -1.07}, "mean_basin_volumes_Å3": {"Fr": 43.7, "Ga": 13.1, "Se": 39.6, "S": 34.8}}, "ground_state": {"method": "r²SCAN+rVV10", "program": "our DFT code", "energy_above_hull_meV_per_atom": 0, "magnetic_order": "none"}, "run_times": {"this_property": ["Our DFT code, r²SCAN+rVV10 single point with Bader charges (8 atoms, 150 k-points): 26 s on 16 vCPUs (Intel Xeon)."]}}